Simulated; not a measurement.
{"formula": "Cm2CF2", "space_group": "P-3m1", "property": "orbital make-up of the electronic states", "method": {"name": "r²SCAN, with Löwdin's projections of the states", "program": "our DFT code", "known_error": "In our tests on 61 crystals, our DFT code and VASP agreed within 0.05 eV on a centre and 1 point on a share nine times in ten, but another choice of orbitals often changes a share by 10 to 60% of itself, and typically moves a centre by 0.1 eV, or by 0.3 for an early metal's d and 0.7 for a metal's p."}, "notes": ["Our DFT code projects the states on free atoms' orbitals, made orthogonal by Löwdin's method, and our own script averages over energy, so counts and shares are approximate.", "A shell's centre is the mean energy of the middle 80% of its filled states, over all its element's atoms, and its marks are the means around their 10% and 90% points. Its count includes its share of the bonds, so a formally empty shell has one too.", "What a shell has below the lowest energy that is counted, as in the 2s bands of N, O and F, is left out, so its count can be short.", "Energies are from the valence-band top, and states are counted down to −12 eV. A shell may have gaps between its marks, so its centre is a mean and needn't be a level. Weight in a distant band can pull a mark far out, and the centre too.", "In reality the 5f states of Cm are much changed by spin–orbit coupling and by correlation, which are left out, so their figures are only a rough guide.", "The shares of the highest filled and the lowest empty state are means over any states that are degenerate with them. Those within 0.3 eV can differ, since a flatter band nearby can outweigh that state.", "The rest of the states lies in shells that aren't named, such as most elements' outer s, or in no orbital, as between the atoms. Most metals' empty p shells aren't projected on, so their neighbours' counts and shares take in part of that weight.", "The d shell of Cm is wide enough to take in part of the neighbours' states, so its weight in the filled states can be too high.", "The remaining notes are on the crystal's structure and ground state.", "Nearly all the compounds of Cm from which the hull is built are copies of like elements' compounds, so a missing competing phase is likelier than usual.", "The gap in r²SCAN is typically 20 to 30% too narrow, by our tests.", "With spin–orbit coupling a gap in r²SCAN is usually too narrow, so it needn't be nearer the real one than the gap without.", "r²SCAN can choose the wrong magnetic order, or give one to a crystal that really has none."], "structure": {"cell": {"a": 3.788, "c": 6.557}, "sites": [["Cm", "2d", "1/3", "2/3", 0.2129], ["C", "1a", 0, 0, 0], ["F", "2d", "1/3", "2/3", 0.6116]], "relaxed_in": "r²SCAN", "starting_structure": "a guess, made by putting other elements into another crystal's structure, with its cell estimated from like compounds, by learned potentials and a fit to DFT's volumes"}, "values": {"filled_shells": {"Cm 6d": {"electrons_per_atom": 1.5, "centre_eV": -3.17, "lower_mark_eV": -8.2, "upper_mark_eV": -0.2}, "Cm 5f": {"electrons_per_atom": 7.1, "centre_eV": -2.35, "lower_mark_eV": -2.6, "upper_mark_eV": -1.9}, "C 2p": {"electrons_per_atom": 3.3, "centre_eV": -0.75, "lower_mark_eV": -2.3, "upper_mark_eV": -0.2}, "F 2p": {"electrons_per_atom": 5.5, "centre_eV": -6.55, "lower_mark_eV": -7.3, "upper_mark_eV": -5.8}}, "shares_within_0.3_eV_of_the_valence_band_top_percent": {"C 2p": 53, "Cm 6d": 28, "Cm 5f": 13, "F 2p": 2, "the rest": 4}, "shares_within_0.3_eV_of_the_conduction_band_bottom_percent": {"Cm 6d": 83, "Cm 5f": 9, "F 2p": 5, "C 2p": 1, "the rest": 2}, "shares_of_the_highest_filled_state_percent": {"C 2p": 50, "Cm 6d": 28, "Cm 5f": 17, "F 2p": 3, "the rest": 2}, "shares_of_the_lowest_empty_state_percent": {"Cm 6d": 89, "Cm 5f": 4, "F 2p": 4, "the rest": 2}}, "ground_state": {"method": "r²SCAN", "program": "our DFT code", "energy_above_hull_meV_per_atom": 0, "magnetic_order": "antiferromagnetic"}, "run_times": {"this_property": ["Our DFT code, r²SCAN single point with density of states (10 atoms, 112 k-points, 1,215-point k-mesh for the density of states, spin-polarised): 13 s on 16 vCPUs (AMD EPYC)."]}}